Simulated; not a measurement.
{"material": "P6₃/mmc AgAlO₂(10-10) on P4/nmm BaHfN₂(001)", "family": "junctions of semiconductors and insulators", "design": {"substrate": "BaHfN2", "film": "AgAlO2", "fit": 1}, "method": "One abrupt interface between two stoichiometric slabs in vacuum, at 0 K, with the film strained to the substrate. Indices are on the axes of each space group's standard setting. Each crystal was relaxed beforehand in r²SCAN+rVV10 in VASP. The learned potential PET-MAD ranked its faces and endings, and with D3 chose the arrangement, and but for magnetic metals and some other magnets set the film's thinning and inner displacements and each slab's far face, which DFT holds as they are. r²SCAN+rVV10 in our DFT code (PAW, 480 eV, dipole correction) relaxed up to 6 Å on each side of the interface, and the same atoms of each slab alone, for up to three pairs of endings. The values are those of the pair with the highest work of separation less the cost of its two cuts, which is the potential's less what the bare slabs gain in DFT. Band edges are those of the unstrained bulk crystals in HSE06, plus any spin–orbit shift from r²SCAN in VASP, lined up by the atoms' potentials in each slab's middle, and followed to the interface along any field there.", "check_against_measurements": {"summary": "The valence offsets were compared with published measurements on 103 pairs, whatever face was measured, and the conduction offsets on 40, many of them derived from measured gaps. They were 0.91 and 0.93 eV off (root mean square). Half of the valence offsets were within 0.38 eV, but 19 missed by over 1 eV, and the worst by 3.9 eV. Sorted afterwards, those with a face that is said to be made neutral by a partly filled plane, or with a warning of a field, did no better than predicting no change, and those with a gap of over 6 eV were about 1.2 eV off. The work and the dipole are unchecked. About a fifth of the library was added after this comparison: most of its magnets, ordered alloys and semimetals, every crystal of over 24 atoms, and those with Pr, Nd or a noble gas.", "properties": {"valence offset": {"bar": "missed, with a mean error in a change of 0.92 eV, against a bar of 0.35 and 1.76 for predicting no change", "least_change_taken_as_resolved": "0.95 eV"}, "conduction offset": {"bar": "missed, with a mean error in a change of 0.70 eV, against a bar of 0.35 and 1.42 for predicting no change", "least_change_taken_as_resolved": "0.95 eV"}}}, "warnings": ["Nothing tests how far the two crystals would react in time, or whether this interface could be grown. Other faces, endings or oxygen contents can give very different values."], "caution": "Some of these results are doubtful; see the notes after them.", "substrate": {"formula": "BaHfN2", "space_group": "P4/nmm", "lattice_lengths_A": [4.123, 4.123, 8.356], "face": "(001)", "cells_in_the_ending": 1, "outer_planes_before_relaxing": "BaN, Hf at 2.2 Å, N₂ at 2.9 Å", "on_the_relaxed_bare_face": "each element's outermost atom lies at a depth of 0.0 Å for Ba, 0.3 Å for N and 2.2 Å for Hf", "hse06_gap_eV": 2.14, "r2scan_rvv10_gap_without_spin_orbit_coupling_eV": 1.6, "spin_orbit_coupling_included": true, "bare_ionisation_energy_eV": 2.52, "bare_electron_affinity_eV": 0.37}, "film": {"formula": "AgAlO2", "space_group": "P6_3/mmc", "lattice_lengths_A": [2.869, 2.869, 12.224], "face": "(10-10)", "cells_in_the_ending": 1, "outer_planes_before_relaxing": "AgO₂, Al₂ at 0.8 Å, AgO₂ at 1.7 Å, AgO₂ at 2.5 Å", "on_the_relaxed_bare_face": "each element's outermost atom lies at a depth of 0.0 Å for Ag, 0.2 Å for O and 1.1 Å for Al", "note": "The lattice lengths are the unstrained crystal's, and the bare levels the strained film's.", "hse06_gap_eV": 2.88, "r2scan_rvv10_gap_without_spin_orbit_coupling_eV": 1.92, "spin_orbit_coupling_included": true, "bare_ionisation_energy_eV": 6.72, "bare_electron_affinity_eV": 3.85}, "fit": "2 cells of AgAlO₂(10-10) on 4 of BaHfN₂(001), with [1-210] along [110], in 68.0 Å² and 224 atoms; the film is strained by +1.6% and −4.6% in the plane and +0.9% along its normal", "values": {"valence_offset_eV": -2.98, "conduction_offset_eV": -2.25, "work_of_separation_J_per_m2": 0.63, "shortest_distance_across_A": 2.15, "interface_dipole_eV": 1.22, "alignment": "a broken gap (type III), with the lower conduction edge in AgAlO₂ and the higher valence edge in BaHfN₂"}, "standard_errors": {"valence_offset_eV": 0.2, "conduction_offset_eV": 0.2, "interface_dipole_eV": 0.2}, "definitions": {"valence_offset_eV": "The film's valence edge less the substrate's.", "conduction_offset_eV": "The film's conduction edge less the substrate's.", "work_of_separation_J_per_m2": "The energy to part the interface into two relaxed slabs, with the film still strained.", "shortest_distance_across_A": "The shortest distance between an atom of the substrate and one of the film.", "interface_dipole_eV": "How far joining raises the film's levels against the substrate's, from where a common vacuum level puts them.", "standard_errors": "Rough allowances for tied endings, a field in a slab, charge in r²SCAN's bands or a semimetal's gap on the k-mesh. They aren't statistical, and leave out the method's own error."}, "search": ["the learned potential PET-MAD, with D3's dispersion, relaxed 32 placings, and has a work of separation of 0.84 J/m² for this one", "BaHfN₂ ends, before relaxing and in one cell of its face, in BaN, Hf at 2.2 Å, N₂ at 2.9 Å", "AgAlO₂ ends, before relaxing and in one cell of its face, in AgO₂, Al₂ at 0.8 Å, AgO₂ at 1.7 Å, AgO₂ at 2.5 Å"], "other_endings": [], "bonding": "shortest distance across 2.15 Å (Ag–N, the film's atom first); contacts within 1.17 times their covalent radii and 0.7 Å of both atoms' shortest: Ag–N 1.5 per nm² at 2.15 Å, O–Ba 2.9 per nm² at 2.87 Å, Ag–Ba 1.5 per nm² at 3.15 Å", "structure": {"cell_A": [[4.123, 4.123, 0.0], [-8.246, 8.246, 0.0], [0.0, 0.0, 60.48]], "symbols": "Ba N Hf N N Hf N Ba Ba N Hf N N Hf N Ba Ba N Hf N N Hf N Ba Ba N Hf N N Hf N Ba Ba N Hf N N Hf N Ba Ba N Hf N N Hf N Ba Ba N Hf N N Hf N Ba Ba N Hf N N Hf N Ba Ba N Hf N N Hf N Ba Ba N Hf N N Hf N Ba Ba N Hf N N Hf N Ba Ba N Hf N N Hf N Ba Ag O O Al Al Ag O O Ag O O Al Al Ag O O Ag O O Al Al Ag O O Ag O O Al Al Ag O O Ag O O Al Al Ag O O Ag O O Al Al Ag O O Ag O O Al Al Ag O O Ag O O Al Al Ag O O Ag O O Al Al Ag O O Ag O O Al Al Ag O O Ag O O Al Al Ag O O Ag O O Al Al Ag O O Ag O O Al Al Ag O O Ag O O Al Al Ag O O Ag O O Al Al Ag O O Ag O O Al Al Ag O O", "substrate_atoms": 96, "positions_from_the_learned_potential_A": [[-4.12, 6.18, 7.69], [-2.07, 4.12, 8.04], [-2.06, 4.12, 10.0], [0.0, 8.24, 10.72], [-2.06, 6.18, 10.72], [-4.12, 6.18, 11.43], [-4.12, 6.18, 13.41], [-2.06, 4.12, 13.63], [-4.12, 6.18, 16.16], [-2.06, 4.12, 16.38], [-2.06, 4.12, 18.36], [-4.12, 4.12, 19.07], [-2.06, 6.18, 19.07], [-4.12, 6.18, 19.79], [-4.12, 6.18, 21.77], [-2.06, 4.12, 21.98], [-4.12, 6.18, 24.52], [-2.06, 4.12, 24.73], [-2.06, 4.12, 26.72], [-4.13, 4.14, 27.44], [-2.06, 6.2, 27.41], [-4.11, 6.2, 28.17], [-4.1, 6.2, 30.13], [-1.97, 4.12, 30.64], [-4.12, 10.3, 7.69], [-2.07, 8.24, 8.04], [-2.06, 8.24, 10.0], [-4.12, 8.24, 10.72], [-2.06, 10.3, 10.72], [-4.12, 10.31, 11.43], [-4.12, 10.31, 13.41], [-2.06, 8.25, 13.63], [-4.12, 10.31, 16.16], [-2.06, 8.25, 16.38], [-2.06, 8.25, 18.36], [-4.12, 8.25, 19.07], [-6.18, 6.18, 19.07], [-4.12, 10.31, 19.79], [-4.12, 10.31, 21.77], [-2.06, 8.25, 21.98], [-4.12, 10.31, 24.52], [-2.06, 8.25, 24.73], [-2.06, 8.25, 26.72], [-4.11, 8.24, 27.42], [-6.17, 6.18, 27.45], [-4.14, 10.33, 28.14], [-4.24, 10.38, 30.07], [-1.95, 8.23, 30.33], [0.0, 2.06, 7.69], [-6.19, 8.24, 8.04], [-6.18, 8.24, 10.0], [-4.12, 12.37, 10.72], [-6.18, 10.3, 10.72], [0.0, 2.06, 11.43], [0.0, 2.06, 13.41], [-6.18, 8.25, 13.63], [0.0, 2.06, 16.16], [-6.18, 8.25, 16.38], [-6.18, 8.25, 18.36], [0.0, 0.0, 19.07], [2.06, 2.06, 19.07], [0.0, 2.06, 19.79], [0.0, 2.06, 21.77], [-6.18, 8.25, 21.98], [0.0, 2.06, 24.52], [-6.18, 8.25, 24.73], [-6.18, 8.25, 26.72], [0.0, 0.0, 27.39], [-6.19, 10.3, 27.38], [0.01, 2.06, 28.15], [-0.02, 2.06, 30.1], [-6.15, 8.29, 30.65], [0.0, 6.18, 7.69], [2.05, 4.12, 8.04], [2.06, 4.12, 10.0], [0.0, 4.12, 10.72], [2.06, 6.18, 10.72], [0.0, 6.18, 11.43], [-0.0, 6.18, 13.41], [2.06, 4.12, 13.63], [-0.0, 6.18, 16.16], [2.06, 4.12, 16.38], [2.06, 4.12, 18.36], [0.0, 4.12, 19.07], [2.06, 6.18, 19.07], [-0.0, 6.18, 19.79], [-0.0, 6.18, 21.77], [2.06, 4.12, 21.98], [-0.0, 6.18, 24.52], [2.06, 4.12, 24.73], [2.07, 4.12, 26.71], [-0.0, 4.11, 27.38], [-2.05, 2.06, 27.39], [0.02, 6.16, 28.13], [0.0, 6.13, 30.05], [2.13, 4.14, 30.61], [1.42, 3.42, 52.79], [-0.05, 4.88, 52.59], [-5.37, 10.2, 52.6], [0.51, 6.38, 51.72], [-3.87, 10.76, 51.72], [-4.77, 5.48, 50.98], [-3.34, 4.05, 50.96], [-6.2, 6.91, 50.96], [2.45, 4.45, 50.13], [1.02, 5.87, 50.02], [-4.38, 11.27, 50.02], [-0.66, 5.49, 49.23], [-4.75, 9.59, 49.24], [-1.68, 8.57, 48.43], [-0.26, 7.15, 48.4], [-3.1, 9.99, 48.4], [1.42, 3.42, 47.59], [-0.01, 4.84, 47.57], [-5.4, 10.23, 47.57], [0.38, 6.51, 46.74], [-3.74, 10.63, 46.74], [-4.77, 5.48, 45.9], [-3.34, 4.05, 45.9], [-6.19, 6.91, 45.9], [2.44, 4.44, 45.07], [1.02, 5.87, 45.07], [-4.37, 11.27, 45.07], [-0.65, 5.48, 44.23], [-4.77, 9.6, 44.23], [-1.68, 8.57, 43.39], [-0.25, 7.14, 43.39], [-3.1, 10.0, 43.4], [1.41, 3.41, 42.56], [-0.01, 4.84, 42.56], [-5.4, 10.24, 42.56], [0.38, 6.51, 41.72], [-3.74, 10.63, 41.72], [-4.77, 5.48, 40.88], [-3.34, 4.05, 40.89], [-6.19, 6.91, 40.89], [2.44, 4.44, 40.05], [1.02, 5.87, 40.05], [-4.37, 11.27, 40.05], [-0.65, 5.48, 39.21], [-4.77, 9.6, 39.22], [-1.67, 8.57, 38.4], [-0.25, 7.14, 38.37], [-3.11, 10.0, 38.37], [1.42, 3.42, 37.53], [-0.01, 4.84, 37.52], [-5.4, 10.24, 37.53], [0.39, 6.49, 36.72], [-3.75, 10.65, 36.72], [-4.75, 5.51, 35.89], [-3.35, 4.06, 35.9], [-6.19, 6.9, 35.9], [2.44, 4.45, 34.94], [1.01, 5.88, 34.94], [-4.37, 11.26, 34.96], [-0.77, 5.58, 34.21], [-4.67, 9.49, 34.22], [-1.69, 8.57, 33.41], [-0.22, 7.13, 33.34], [-3.13, 10.04, 33.34], [-0.65, 1.36, 52.79], [-2.11, 2.82, 52.59], [-7.43, 8.14, 52.6], [-1.55, 4.32, 51.72], [-5.93, 8.7, 51.72], [-2.71, 7.54, 50.98], [-1.28, 6.11, 50.96], [-4.14, 8.97, 50.96], [0.38, 2.39, 50.13], [-1.04, 3.81, 50.02], [-6.44, 9.21, 50.02], [-2.72, 3.43, 49.23], [-6.82, 7.52, 49.24], [-3.74, 6.51, 48.43], [-2.32, 5.09, 48.4], [-5.16, 7.93, 48.4], [-0.64, 1.36, 47.59], [-2.08, 2.78, 47.57], [-7.46, 8.17, 47.57], [-1.68, 4.45, 46.74], [-5.8, 8.57, 46.74], [-2.71, 7.54, 45.9], [-1.28, 6.11, 45.9], [-4.13, 8.97, 45.9], [0.38, 2.38, 45.07], [-1.04, 3.81, 45.07], [-6.43, 9.21, 45.07], [-2.71, 3.41, 44.23], [-6.83, 7.54, 44.23], [-3.74, 6.51, 43.39], [-2.31, 5.08, 43.39], [-5.16, 7.94, 43.4], [-0.65, 1.35, 42.56], [-2.07, 2.78, 42.56], [-7.46, 8.17, 42.56], [-1.68, 4.45, 41.72], [-5.8, 8.57, 41.72], [-2.71, 7.54, 40.88], [-1.28, 6.11, 40.89], [-4.13, 8.97, 40.89], [0.38, 2.38, 40.05], [-1.04, 3.81, 40.05], [-6.43, 9.21, 40.05], [-2.71, 3.41, 39.21], [-6.83, 7.54, 39.22], [-3.74, 6.51, 38.41], [-2.31, 5.08, 38.37], [-5.17, 7.94, 38.37], [-0.65, 1.35, 37.53], [-2.07, 2.77, 37.52], [-7.47, 8.18, 37.53], [-1.66, 4.43, 36.72], [-5.82, 8.59, 36.73], [-2.72, 7.53, 35.9], [-1.29, 6.12, 35.89], [-4.13, 8.96, 35.89], [0.38, 2.39, 34.96], [-1.05, 3.82, 34.99], [-6.43, 9.2, 35.0], [-2.82, 3.53, 34.24], [-6.72, 7.44, 34.25], [-3.9, 6.35, 32.34], [-2.2, 4.94, 33.22], [-5.31, 8.06, 33.22]], "relaxed_positions_A": [[-4.12, 6.18, 7.69], [-2.07, 4.12, 8.04], [-2.06, 4.12, 10.0], [0.0, 8.24, 10.72], [-2.06, 6.18, 10.72], [-4.12, 6.18, 11.43], [-4.12, 6.18, 13.41], [-2.06, 4.12, 13.63], [-4.12, 6.18, 16.16], [-2.06, 4.12, 16.38], [-2.06, 4.12, 18.36], [-4.12, 4.12, 19.07], [-2.06, 6.18, 19.07], [-4.12, 6.18, 19.79], [-4.12, 6.18, 21.77], [-2.06, 4.12, 21.98], [-4.12, 6.18, 24.52], [-2.06, 4.12, 24.73], [-2.06, 4.12, 26.72], [-4.12, 4.14, 27.45], [-2.06, 6.2, 27.42], [-4.11, 6.2, 28.15], [-4.1, 6.2, 30.14], [-1.97, 4.13, 30.55], [-4.12, 10.3, 7.69], [-2.07, 8.24, 8.04], [-2.06, 8.24, 10.0], [-4.12, 8.24, 10.72], [-2.06, 10.3, 10.72], [-4.12, 10.31, 11.43], [-4.12, 10.31, 13.41], [-2.06, 8.25, 13.63], [-4.12, 10.31, 16.16], [-2.06, 8.25, 16.38], [-2.06, 8.25, 18.36], [-4.12, 8.25, 19.07], [-6.18, 6.18, 19.07], [-4.12, 10.31, 19.79], [-4.12, 10.31, 21.77], [-2.06, 8.25, 21.98], [-4.12, 10.31, 24.52], [-2.06, 8.25, 24.73], [-2.05, 8.25, 26.7], [-4.11, 8.24, 27.42], [-6.17, 6.18, 27.45], [-4.14, 10.33, 28.13], [-4.2, 10.33, 30.07], [-2.01, 8.29, 30.2], [0.0, 2.06, 7.69], [-6.19, 8.24, 8.04], [-6.18, 8.24, 10.0], [-4.12, 12.37, 10.72], [-6.18, 10.3, 10.72], [0.0, 2.06, 11.43], [0.0, 2.06, 13.41], [-6.18, 8.25, 13.63], [0.0, 2.06, 16.16], [-6.18, 8.25, 16.38], [-6.18, 8.25, 18.36], [0.0, 0.0, 19.07], [2.06, 2.06, 19.07], [0.0, 2.06, 19.79], [0.0, 2.06, 21.77], [-6.18, 8.25, 21.98], [0.0, 2.06, 24.52], [-6.18, 8.25, 24.73], [-6.18, 8.25, 26.72], [0.0, 0.01, 27.4], [-6.19, 10.31, 27.39], [0.01, 2.06, 28.15], [0.01, 2.06, 30.12], [-6.16, 8.33, 30.55], [0.0, 6.18, 7.69], [2.05, 4.12, 8.04], [2.06, 4.12, 10.0], [0.0, 4.12, 10.72], [2.06, 6.18, 10.72], [0.0, 6.18, 11.43], [0.0, 6.18, 13.41], [2.06, 4.12, 13.63], [0.0, 6.18, 16.16], [2.06, 4.12, 16.38], [2.06, 4.12, 18.36], [0.0, 4.12, 19.07], [2.06, 6.18, 19.07], [0.0, 6.18, 19.79], [0.0, 6.18, 21.77], [2.06, 4.12, 21.98], [0.0, 6.18, 24.52], [2.06, 4.12, 24.73], [2.06, 4.12, 26.7], [0.0, 4.12, 27.39], [-2.05, 2.06, 27.41], [0.02, 6.17, 28.13], [0.02, 6.11, 30.07], [2.09, 4.15, 30.46], [1.4, 3.42, 52.79], [-0.07, 4.88, 52.59], [-5.38, 10.2, 52.59], [0.5, 6.38, 51.71], [-3.88, 10.76, 51.72], [-4.78, 5.48, 50.98], [-3.35, 4.04, 50.96], [-6.22, 6.91, 50.96], [2.43, 4.44, 50.12], [1.01, 5.86, 50.02], [-4.39, 11.27, 50.02], [-0.68, 5.49, 49.23], [-4.77, 9.58, 49.23], [-1.69, 8.57, 48.43], [-0.27, 7.14, 48.4], [-3.11, 9.99, 48.4], [1.4, 3.41, 47.59], [-0.03, 4.84, 47.56], [-5.41, 10.23, 47.56], [0.37, 6.5, 46.73], [-3.75, 10.63, 46.74], [-4.78, 5.47, 45.9], [-3.36, 4.05, 45.9], [-6.21, 6.9, 45.9], [2.43, 4.44, 45.06], [1.01, 5.87, 45.06], [-4.38, 11.26, 45.06], [-0.66, 5.47, 44.23], [-4.78, 9.6, 44.23], [-1.69, 8.56, 43.39], [-0.26, 7.14, 43.39], [-3.11, 9.99, 43.39], [1.4, 3.41, 42.56], [-0.02, 4.84, 42.56], [-5.42, 10.23, 42.56], [0.37, 6.5, 41.72], [-3.75, 10.63, 41.72], [-4.78, 5.47, 40.88], [-3.36, 4.05, 40.88], [-6.21, 6.9, 40.88], [2.43, 4.44, 40.05], [1.01, 5.87, 40.05], [-4.38, 11.26, 40.05], [-0.66, 5.47, 39.21], [-4.78, 9.6, 39.21], [-1.69, 8.57, 38.36], [-0.26, 7.13, 38.37], [-3.12, 9.99, 38.37], [1.4, 3.41, 37.5], [-0.02, 4.83, 37.54], [-5.42, 10.24, 37.54], [0.38, 6.49, 36.7], [-3.77, 10.64, 36.71], [-4.77, 5.49, 35.83], [-3.36, 4.06, 35.92], [-6.2, 6.9, 35.92], [2.43, 4.44, 34.9], [1.0, 5.87, 34.97], [-4.38, 11.26, 34.97], [-0.8, 5.59, 34.21], [-4.67, 9.46, 34.21], [-1.69, 8.56, 33.32], [-0.24, 7.12, 33.38], [-3.13, 10.02, 33.39], [-0.66, 1.36, 52.79], [-2.13, 2.81, 52.59], [-7.44, 8.14, 52.59], [-1.57, 4.32, 51.71], [-5.94, 8.7, 51.72], [-2.72, 7.54, 50.98], [-1.29, 6.1, 50.96], [-4.15, 8.97, 50.96], [0.37, 2.38, 50.12], [-1.05, 3.8, 50.02], [-6.45, 9.21, 50.02], [-2.74, 3.43, 49.23], [-6.83, 7.52, 49.23], [-3.75, 6.51, 48.43], [-2.33, 5.08, 48.4], [-5.17, 7.92, 48.4], [-0.66, 1.35, 47.59], [-2.09, 2.78, 47.56], [-7.47, 8.17, 47.56], [-1.69, 4.44, 46.73], [-5.81, 8.57, 46.74], [-2.72, 7.53, 45.9], [-1.29, 6.11, 45.9], [-4.15, 8.96, 45.9], [0.37, 2.38, 45.06], [-1.05, 3.81, 45.06], [-6.45, 9.2, 45.06], [-2.72, 3.41, 44.23], [-6.84, 7.54, 44.23], [-3.75, 6.5, 43.39], [-2.32, 5.08, 43.39], [-5.18, 7.93, 43.39], [-0.66, 1.35, 42.56], [-2.09, 2.78, 42.56], [-7.48, 8.17, 42.56], [-1.69, 4.44, 41.72], [-5.81, 8.57, 41.72], [-2.72, 7.53, 40.88], [-1.29, 6.11, 40.88], [-4.15, 8.96, 40.88], [0.37, 2.38, 40.05], [-1.05, 3.81, 40.05], [-6.45, 9.2, 40.05], [-2.72, 3.41, 39.21], [-6.84, 7.54, 39.21], [-3.75, 6.5, 38.36], [-2.32, 5.07, 38.38], [-5.18, 7.94, 38.38], [-0.66, 1.35, 37.5], [-2.08, 2.77, 37.54], [-7.49, 8.17, 37.54], [-1.67, 4.42, 36.71], [-5.83, 8.59, 36.72], [-2.73, 7.52, 35.83], [-1.31, 6.11, 35.9], [-4.15, 8.95, 35.9], [0.37, 2.38, 34.92], [-1.06, 3.81, 35.01], [-6.45, 9.2, 35.02], [-2.84, 3.54, 34.24], [-6.72, 7.42, 34.24], [-3.9, 6.36, 32.27], [-2.24, 4.97, 33.28], [-5.3, 8.03, 33.28]], "largest_force_eV_per_A": 0.044}, "notes_on_the_results": {"warnings": ["In the slab of AgAlO₂, the elements' potentials have shifted from the bulk's by amounts that differ by 0.34 eV, and their mean places its edges.", "In r²SCAN's narrower gaps the two crystals' bands overlap, so charge that passes between them may make the offsets too small."]}, "run_times": ["structure search with the learned potential PET-MAD and D3 (224 atoms): 385 s on 16 vCPUs (AMD EPYC).", "r²SCAN+rVV10 potentials and edges of a bulk crystal in our DFT code, 2 runs (8 atoms): 3 to 6 s each on 16 vCPUs (AMD EPYC).", "HSE06 band edges of a bulk crystal in our DFT code, 2 runs (8 atoms): 8 s each on 16 vCPUs (AMD EPYC, Intel Xeon).", "r²SCAN+rVV10 relaxation of a slab in our DFT code, 3 runs (96 to 224 atoms): 122 to 3,665 s each on 16 vCPUs (Intel Xeon).", "r²SCAN+rVV10 single point of a slab in our DFT code, 3 runs (96 to 224 atoms): 79 to 691 s each on 16 vCPUs (Intel Xeon)."]}